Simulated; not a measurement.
{"formula": "KCeAgS3", "space_group": "Cmcm", "property": "effective masses", "method": {"name": "r²SCAN+rVV10 without spin–orbit coupling or phonons, as the bare bands' conductivity masses, averaged over each edge's carriers at 300 K", "program": "The DFT code and BoltzTraP2 26.3.1"}, "notes": ["A carrier's mass is the harmonic mean over directions.", "The distance to the next band is the least at one k-point, among the states within 0.1 eV of the edge.", "A density-of-states mass gives the effective density of states at 300 K, and can lie under the conductivity mass where a band isn't parabolic.", "Values are capped at 50 mₑ. A heavier mass is only rough, and the interpolation's noise can make it far too light.", "Coordinates of k are in the reciprocal axes of the conventional cell.", "The remaining notes are on the crystal's structure and ground state.", "r²SCAN leaves the 4f electron of trivalent Ce at the Fermi level, which can make an insulator a metal. A partly filled 4f shell has several states in r²SCAN, and a calculation can end in one that is up to 0.1 eV per atom above the lowest.", "r²SCAN+rVV10 puts Cu's and Ag's filled d levels too high, so such a compound's gap is typically 0.6 to 1.1 eV too narrow, and can close."], "caution": "Some of these results are doubtful; see the notes after them.", "values": {"electron_mass_mₑ": "over 50", "electron_masses_by_direction_mₑ": {"along a": 35, "along c": "over 50", "along b": "over 50"}, "electron_density_of_states_mass_mₑ": 34, "effective_density_of_conduction_states_at_300_K_per_cm3": 5e+21, "conduction_bottom_at": "zone-boundary point k = (0.5, 0.5, 0)", "distance_to_the_next_conduction_band_eV": 0.0, "hole_mass_mₑ": 2.3, "hole_masses_by_direction_mₑ": {"along a": 1.3, "along c": 2.7, "along b": 6.5}, "hole_density_of_states_mass_mₑ": 5.0, "effective_density_of_valence_states_at_300_K_per_cm3": 2.8e+20, "valence_top_at": "near k = (0, 1, 0.13)", "distance_to_the_next_valence_band_eV": 0.0}, "structure": {"cell": {"a": 4.123, "b": 13.677, "c": 10.521}, "sites": [["K", "4c", 0, 0.2584, 0.25], ["Ag", "4c", 0, 0.543, 0.25], ["Ce", "4a", 0, 0, 0], ["S", "4c", 0, 0.9342, 0.25], ["S", "8f", 0, 0.3708, 0.5439]], "relaxed_in": "r²SCAN+rVV10", "starting_structure": "a guess, made by putting other elements into another crystal's structure, and relaxing or resizing it with learned potentials"}, "ground_state": {"method": "r²SCAN+rVV10", "program": "dft", "energy_above_hull_meV_per_atom": 0, "magnetic_order": "none"}, "notes_on_the_results": {"notes": ["The conduction band comes within 0.02 eV of its bottom at a point near k = (0, 1, 0.13) too.", "Electrons, whose edge lies at the zone-boundary point k = (0.5, 0.5, 0): 34.8 mₑ along a, 66 along c and 2100 along b, with a harmonic mean of 68. Their band comes within 0.02 eV of that edge at a point near k = (0, 1, 0.13), where the gap counts as direct. Their density-of-states mass, with all bands and valleys, is 34.0 mₑ. At the edge's own wavevector, the next band lies 0.03 eV higher. Among the states within 0.1 eV of the edge, that vertical distance falls to zero.", "HSE06 puts the conduction bottom near k = (0.44, 0, 0), so the electrons' masses may differ from these.", "HSE06 puts the valence top at Γ, so the holes' masses may differ from these.", "The conduction band may be cerium's 4f, which r²SCAN misplaces.", "The remaining notes are on the crystal's structure and ground state.", "Its Ce comes out tetravalent, with no moment, which is doubtful in a compound without N, O, F or Cl: in our tests Ce was trivalent in all 30 such compounds that had a gap and a measured structure, though most of their formulas ask for that. So the real crystal, if it exists, may have moments on Ce, and then a narrower gap or none, whatever the method's usual error."], "on_the_method": {"known_error": "We have no test on bands as narrow as its electrons', whose masses depend strongly on the functional, and whose real carriers often hop as small polarons."}}, "run_times": {"this_property": ["r²SCAN+rVV10 single point with band energies, 6 runs (12 atoms, 48 k-points): from 12 s (bands at 42 k-points) to 31 s (bands at 320 k-points) on 16 vCPUs (Intel Xeon), summing to 2.0 min.", "r²SCAN+rVV10 single point with band energies (12 atoms, 48 k-points, bands at 2 k-points): 16 s on 4 vCPUs (Intel Xeon).", "BoltzTraP2, band interpolation and Boltzmann transport (12 atoms, 19 bands, 701 irreducible k-points): 23 s on 4 vCPUs (AMD EPYC).", "Together these used 35 vCPU-minutes."]}}